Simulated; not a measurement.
{"film": "amorphous In–Ga–Zn oxide (In:Ga:Zn = 1:1:2)", "defect": "an added N₂ molecule", "series": "N₂ molecules in amorphous In–Ga–Zn oxide (In:Ga:Zn = 1:1:2), from site to site", "method": "Plane-wave PAW DFT in our DFT code, at the one k-point (¼, ¼, ¼) and at the film's own fixed lattice. r²SCAN found the structures, with the middle of a smooth cutoff at 330 eV in the searches and then at 540 eV. HSE06, DD-PBE0 and HISS are single points at those structures, at 510 eV. DD-PBE0 has 1/ε∞ = 0.28 of exact exchange, by the film's calculated ε∞, and HISS is a double range-separated hybrid. An even number of electrons was relaxed without spin, and then tested for a lower magnetic state in r²SCAN, but not in the hybrids. \"HSE06, relaxed\" is no single point, but has each structure converged again in HSE06. At each charge DFT relaxed starting structures about the site. Where a first round of those gave a form of the wanted sort, with an even number of electrons, a learned potential proposed more. The lowest form of that sort was taken, which needn't be the lowest in the cell. Where hops were searched, it then settled, step by step, into any lower minimum that it reaches with its charge kept, either over less than 0.2 eV or, if that minimum is no hop away, by a way no higher than its lowest hop. The film wasn't annealed about it. Only whole, neutral N₂ was searched. The first starts lay within about 3.5 Å of the chosen O, and were followed wherever they relaxed to. No dispersion correction was added, which would lower a molecule's energy in the film. Its turning and rattling are treated as harmonic vibrations, which is crude in a wide void. A hop moves the defect by over 1.5 Å, or changes which anions are bonded to each other. It keeps its charge all the way, and in r²SCAN has a barrier back of at least 0.15 eV. Ways on which the charge leaves for a band weren't aimed at, and don't count. A hop may only cross the void that it's in, and leaving that can take several times as much, so the lowest doesn't show how mobile it is. It starts beside its cell's widest void, so the barriers to leaving that are probably higher than those between narrower places. A hop's barrier is r²SCAN's highest saddle over the start, with no zero-point energy or correction for images. Where it has several, those within 0.1 eV of that one were tested too, and some lower ones, as where its prefactor is large. Its rate adds the waiting time over any of them that lengthens the wait by a quarter or more in some method. An untested one may still be the slowest. A rate is along that one way, and counts no time in any minimum but the start. A hop's end may fall further. A single hop may be undone, so these aren't the activation energies of diffusion. Climbing-image nudged elastic bands (NEBs) ran towards the likeliest neighbouring minima. A saddle was sought at each hump, and any that converged was relaxed down both sides, until saddles, or NEBs with no hump, joined the two ends, or a few rounds had run. The lowest hops found are given, with each sort of end in turn. Rates are from harmonic transition-state theory with quantum modes and no thermal expansion, times Skodje and Truhlar's tunnelling factor for a parabolic barrier. A prefactor is one saddle's rate divided by exp(−barrier/kT), so it includes the zero-point energy, which the barrier leaves out. Every method's rate has r²SCAN's prefactor, in which any other mode within 15 cm⁻¹ of zero counts as 15. The modes are the whole cell's, at the lower cutoff. Structures and charges are r²SCAN's. A way that was still unjoined after a few rounds of NEBs was dropped, unless those put it under every joined hop, in which case more were run. In, Ga and Zn count as bonded to O, F or N within 2.65, 2.35 and 2.5 Å, and to Cl within 0.35 more. Two anions are bonded within 2.1 Å, or 2.3 with Cl. A metal's count of O leaves out an added O₂. Its bond to O is broken or made if it passes that length by 0.15 Å on both sides.", "film's_making": "The film is modelled by 8 cubic, periodic and stoichiometric cells of 162 atoms, with no surface and no hydrogen of their own. A learned potential cooled each from a melt, at 30 K/ps from 1,900 to 700 K, at no pressure. Most compositions were cooled more slowly, but those like this one then tend to crystallise. r²SCAN relaxed the cells to zero pressure, though a cube keeps a shear stress of about 1 GPa, and aged them: it put a vacancy (neutral, and +2) or a proton at each O, or a hydride beside each metal atom, relaxed, undid that and relaxed again, and kept any form that was over 0.04 eV lower with no O–O or metal–metal bond. A wider search can still find lower ones. A sputtered or ALD film isn't made so, and its structure may differ.", "known_errors": "At 14 sites of seven such defects in two compositions, r²SCAN's search was repeated with about twice the starts and paths. Two, of F and Cl in an O's place, found lower starts and hadn't ended. Of the others' 14 lowest barriers, eight stayed within 0.05 eV, and six fell, by 3 to 23%, so a lower hop is often missed. Converged again in cells four times as large, in r²SCAN at the lower cutoff, 13 barriers moved by 0.06 eV (root mean square; 4% of their mean), and one of them by about 20%. Another, which moves 26 atoms, didn't converge there. At the same structures, 94 r²SCAN barriers, none of them O₂'s, differed in VASP by 0.05 eV (root mean square; 4% of their mean), and the oxide ion's by 9%. Against the RPA at the same structures, 131 barriers of F, Cl, N₂ and the oxide ion differed by 8% in r²SCAN, 4% in HSE06, 5% in DD-PBE0 and 14% in HISS (root mean squares, over their mean of 1.3 eV). These defects' prefactors weren't tested, and nor was the harmonic approximation.", "lab_check": "We know of no measured barrier or rate that is surely this defect's, so these values are unchecked.", "cell": {"atoms": "In18 Ga18 Zn36 O90", "side_Å": 12.91, "film's_density_g/cm³": 5.67}, "site": "cell 7, site 97, an O that was chosen beside its cell's widest void", "charges": [{"charge": "0", "start": {"it_is": "an N₂ molecule", "bonds": ["N–N at 1.094 Å"], "its_anions": [{"atom": "N", "its_metals_(and_how_many_O_each_has)": "none", "Bader_charge_e": 0.05}, {"atom": "N", "its_metals_(and_how_many_O_each_has)": "Zn at 2.31 Å (4 O)", "Bader_charge_e": -0.11}]}, "search": "12 relaxations at neighbouring places, 11 NEBs and 7 saddles, some of which may be the same", "hops": [{"hop": "N₂ moves to another place", "its_move_Å": 6.04, "saddles_on_the_way": 2, "film's_change": {"furthest_move": "N by 6.73 Å", "move_over_0.5_Å": "2 N and 1 O"}, "saddle": {"its_unstable_mode_moves_most": "N", "bonds": ["N–N at 1.098 Å"], "its_anions": [{"atom": "N", "its_metals_(and_how_many_O_each_has)": "Zn at 2.30 Å (3 O)", "Bader_charge_e": -0.06}, {"atom": "N", "its_metals_(and_how_many_O_each_has)": "In at 2.45 Å (5 O)", "Bader_charge_e": -0.1}], "atoms_within_3.5_Å_of_the_moving_N_xyz": "N 0.00 0.00 0.00; N 0.27 1.06 -0.13; Zn -1.27 -1.78 -0.71; O 0.22 -0.16 2.35; O 0.13 -1.32 -1.96; Zn -1.73 0.28 1.93; O -1.71 -1.64 1.30; Zn 0.04 0.42 -2.80; Ga 1.69 0.88 2.15; O -1.93 1.94 0.93; O 2.78 1.34 0.80; O 0.52 2.20 -2.31; In 0.16 -2.21 2.43; In 1.91 2.84 -0.49", "imaginary_wavenumber_cm⁻¹": 136}, "end": {"it_is": "an N₂ molecule", "bonds": ["N–N at 1.099 Å"], "its_anions": [{"atom": "N", "its_metals_(and_how_many_O_each_has)": "none", "Bader_charge_e": 0.02}, {"atom": "N", "its_metals_(and_how_many_O_each_has)": "Zn at 2.46 Å (4 O)", "Bader_charge_e": -0.1}]}, "end_over_the_start_eV": {"r²SCAN": 0.42, "HSE06": 0.49, "DD-PBE0": 0.49, "HISS": 0.5, "HSE06, relaxed": 0.48}, "barrier_eV": {"r²SCAN": 2.34, "HSE06": 2.48, "DD-PBE0": 2.49, "HISS": 2.57, "HSE06, relaxed": 2.48}, "barrier's_range_across_methods": {"eV": 0.23, "percent_of_their_mean": 9}, "zero-point_change_eV": 0.02, "rates": {"100 °C": {"prefactor_THz": 0.57, "log10_of_the_rate_per_second": {"r²SCAN": -19.8, "HSE06": -21.8, "DD-PBE0": -21.9, "HISS": -22.9, "HSE06, relaxed": -21.7}, "range_in_decades": 3.1}, "250 °C": {"prefactor_THz": 0.58, "log10_of_the_rate_per_second": {"r²SCAN": -10.8, "HSE06": -12.1, "DD-PBE0": -12.2, "HISS": -13.0, "HSE06, relaxed": -12.1}, "range_in_decades": 2.2}, "400 °C": {"prefactor_THz": 0.59, "log10_of_the_rate_per_second": {"r²SCAN": -5.7, "HSE06": -6.8, "DD-PBE0": -6.9, "HISS": -7.5, "HSE06, relaxed": -6.8}, "range_in_decades": 1.7}}}], "barriers_of_the_other_hops_that_were_found,_in_r²SCAN_at_the_lower_cutoff_eV": [3.08, 3.68]}], "note_on_the_runs": "A run of rough relaxations has up to four, with the time of all and the steps of the longest.", "run_times": ["rough r²SCAN relaxations of a search, in our DFT code, 3 runs (164 atoms): 509 to 939 s each on 4 vCPUs (AMD EPYC).", "rough r²SCAN bands, with their saddles and descents, in our DFT code, 11 runs (164 atoms): 320 to 3,460 s each on 4 vCPUs (AMD EPYC, Intel Xeon).", "r²SCAN saddle search and single point, in our DFT code (164 atoms): 834 s on 8 vCPUs (Intel Xeon).", "single points in HSE06, DD-PBE0, HISS, with the search for lower states, in our DFT code, 2 runs (164 atoms): 45 to 51 s each on one H100.", "HSE06 saddle search and single point, in our DFT code (164 atoms): 46 s on one H100.", "r²SCAN relaxation and single point, in our DFT code (164 atoms): 398 s on 8 vCPUs (Intel Xeon).", "HSE06 relaxation and single point, in our DFT code (164 atoms): 25 s on one H100.", "the whole cell's rough r²SCAN force constants, by finite differences, in our DFT code, 2 runs (164 atoms): 207 to 238 s each on one H100."]}